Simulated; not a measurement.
{"formula": "BaNi3Au2", "space_group": "P6/mmm", "property": "plasma frequency and Fermi velocity", "method": {"name": "r²SCAN", "program": "The DFT code and BoltzTraP2 26.3.1", "known_error": "In our tests on 28 metals, its plasma frequencies missed the measured ones by 13% in the median and were mostly too high, most of all in the magnets Fe and FeSn, at 1.7 and 2.6 times the measured."}, "notes": ["BoltzTraP2 interpolated the bands from 171 irreducible k-points. The sums over the Fermi surface are at 300 K, without spin–orbit coupling. The plasma frequency is Drude's, unscreened. All electrons are taken to have one mean free path λ, which isn't calculated. Correlations that make electrons heavier are left out.", "These are the figures of the magnetic order that is given, and can change much with that order.", "The remaining notes are on the crystal's structure and ground state.", "r²SCAN can give a metal moments that are too large, or that the real one lacks, and can choose the wrong order."], "caution": "The crystal's structure or ground state is in some doubt; see the notes after the results.", "structure": {"cell": {"a": 5.49, "c": 4.133}, "sites": [["Ba", "1a", 0, 0, 0], ["Ni", "3g", 0.5, 0, 0.5], ["Au", "2c", "1/3", "2/3", 0]], "relaxed_in": "r²SCAN", "starting_structure": "a guess, made by putting other elements into a known structure and scaling its cell"}, "values": {"plasma_frequency_eV": 3.85, "rms_fermi_velocity_1e5_m_per_s": 3.8, "resistivity_times_mean_free_path_1e-16_ohm_m2": 16.5, "lowest_plasma_frequency_eV": 3.18, "highest_plasma_frequency_eV": 4.93, "resistivity_times_mean_free_path_along_best_axis_1e-16_ohm_m2": 11.1, "resistivity_times_mean_free_path_along_worst_axis_1e-16_ohm_m2": 21.9, "spin_polarisation_of_current_percent": 39}, "ground_state": {"method": "r²SCAN", "program": "dft", "energy_above_hull_meV_per_atom": 288, "magnetic_order": "ferromagnetic", "kind_of_order_is_decided_in_this_method": false}, "notes_on_the_results": {"notes": ["The plasma frequency is 3.18 eV in the ab plane and 4.93 along c, with a root mean square of 3.85.", "The resistivity times λ is 21.9 × 10⁻¹⁶ Ω m² in the ab plane and 11.1 along c, with a harmonic mean of 16.5.", "The mean plasma frequency is 3.21 eV for the majority spin and 2.12 eV for the minority spin, which add in squares. In these sums the two spins have 0.15 and 0.56 states per eV and atom, with root-mean-square velocities of 6.98 and 2.35 × 10⁵ m/s. With one relaxation time, the current's spin polarisation is 39%, in favour of the majority spin.", "The remaining notes are on the crystal's structure and ground state.", "The magnetic order is undecided, since the lowest states are too close to rank with confidence."]}, "run_times": {"this_property": ["r²SCAN single point with band energies (6 atoms, 1,200 k-points, bands at 72 k-points, spin-polarised): 44 s on 4 vCPUs (AMD EPYC).", "r²SCAN single point with band energies, 2 runs (6 atoms, 1,200 k-points, spin-polarised): 12 s (bands at 171 k-points) and 23 s (bands at 320 k-points) on 16 vCPUs.", "BoltzTraP2, band interpolation and Boltzmann transport, 2 runs (6 atoms, 11 bands): 14 s (171 irreducible k-points) and 16 s (72 irreducible k-points) on 4 vCPUs (AMD EPYC).", "Together these used 14 vCPU-minutes."]}}